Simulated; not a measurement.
{"material": "Fm-3m ScS(100) on I-42d CaGeN₂(110)", "family": "metals on semiconductors and insulators", "design": {"substrate": "CaGeN2", "film": "ScS", "fit": 1}, "method": "One abrupt interface between two stoichiometric slabs in vacuum, at 0 K, with the film strained to the substrate. Indices are on the axes of each space group's standard setting. Each crystal was relaxed beforehand in r²SCAN+rVV10 in VASP. The learned potential PET-MAD ranked its faces and endings, and with D3 chose the arrangement, and but for magnetic metals and some other magnets set the film's thinning and inner displacements and each slab's far face, which DFT holds as they are. r²SCAN+rVV10 in our DFT code (PAW, 480 eV, dipole correction) relaxed up to 6 Å on each side of the interface, and the same atoms of each slab alone, for up to three pairs of endings. The values are those of the pair with the highest work of separation less the cost of its two cuts, which is the potential's less what the bare slabs gain in DFT. Band edges are those of the unstrained bulk crystals in HSE06, plus any spin–orbit shift from r²SCAN in VASP, lined up by the atoms' potentials in each slab's middle, and followed to the interface along any field there.", "check_against_measurements": {"summary": "The barriers were compared with published measurements on 249 pairs, whatever face was measured and with a pair's two barriers related by its measured gap, and were 0.45 eV off for electrons and 0.53 for holes (root mean square), with the largest misses on wide gaps. Their differences between two substrates under one metal beat predicting none, though for electrons only narrowly without the gaps of over 5 eV, but those between two metals on one substrate didn't: they were 0.44 eV off against 0.38, though 70% of those measured at 0.2 eV or more had the right sign. The works were compared with those of 62 pairs, mostly from liquid drops on ceramics or glass and then raised by 28% (the median by which the solid metals' calculated surface energies exceed their liquids' measured surface tensions), and were 0.76 J/m² too high on average, most of all on nitrides, SiC and diamond, and their differences were worse than predicting none (1.04 against 0.54 J/m²). The dipole is unchecked. Where two metals' barriers were calculated to differ by 0.65 eV or more, the measured difference was typically a third of that, so a ranking of metals is the calculation's, and may not hold in real contacts. The 25 electron barriers that were calculated at 0.6 eV or less, with 1.5 eV or more for holes, were 0.5 eV too low on average. About a fifth of the library was added after this comparison: most of its magnets, ordered alloys and semimetals, every crystal of over 24 atoms, and those with Pr, Nd or a noble gas. Eleven electron barriers with those metals, seven of them Cr's, were then 0.77 eV off, or 0.43 without Cr on BN, which was 2.2 eV too low. Three more were stopped unfinished.", "properties": {"electron barrier": {"bar": "missed, with an error in a change of substrate of 0.63 eV, against a bar of 0.40 and 1.31 for predicting no change", "least_change_taken_as_resolved": "0.65 eV"}, "hole barrier": {"bar": "missed, with an error in a change of substrate of 0.80 eV, against a bar of 0.40 and 1.71 for predicting no change", "least_change_taken_as_resolved": "0.8 eV"}}, "failed": {"a barrier's change between two metals on one substrate": "an error of 0.44 eV, against a bar of 0.40 and 0.38 for predicting no change", "work of separation": "an error in a change of 1.04 J/m², against a bar of 0.45 and 0.54 for predicting no change"}}, "warnings": ["Nothing tests how far the two crystals would react in time, or whether this interface could be grown. Other faces, endings or oxygen contents can give very different values."], "caution": "Some of these results are doubtful; see the notes after them.", "substrate": {"formula": "CaGeN2", "space_group": "I-42d", "lattice_lengths_A": [5.435, 5.435, 7.067], "face": "(110)", "cells_in_the_ending": 1, "outer_planes_before_relaxing": "N, CaGe at 0.3 Å, N at 0.6 Å, N at 1.9 Å", "on_the_relaxed_bare_face": "each element's outermost atom lies at a depth of 0.0 Å for N, 0.1 Å for Ca and 0.6 Å for Ge", "hse06_gap_eV": 4.01, "r2scan_rvv10_gap_without_spin_orbit_coupling_eV": 3.28, "spin_orbit_coupling_included": true, "bare_ionisation_energy_eV": 5.05, "bare_electron_affinity_eV": 1.04}, "film": {"formula": "ScS", "space_group": "Fm-3m", "lattice_lengths_A": [5.205, 5.205, 5.205], "face": "(100)", "cells_in_the_ending": 1, "outer_planes_before_relaxing": "ScS, ScS at 2.6 Å", "on_the_relaxed_bare_face": "each element's outermost atom lies at a depth of 0.0 Å for S and 0.3 Å for Sc", "note": "The lattice lengths are the unstrained crystal's, and the bare levels the strained film's.", "bare_work_function_eV": 2.78}, "fit": "2 cells of ScS(100) on 1 of CaGeN₂(110), with [010] along [1-1-1], in 27.2 Å² and 60 atoms; the film is strained by +4.4% and −4.0% in the plane and +0.1% along its normal", "values": {"electron_barrier_eV": 1.29, "hole_barrier_eV": 2.72, "work_of_separation_J_per_m2": 1.91, "shortest_distance_across_A": 2.02, "interface_dipole_eV": 0.45}, "standard_errors": {}, "definitions": {"electron_barrier_eV": "The substrate's conduction edge less the Fermi level.", "hole_barrier_eV": "The Fermi level less the substrate's valence edge.", "work_of_separation_J_per_m2": "The energy to part the interface into two relaxed slabs, with the film still strained.", "shortest_distance_across_A": "The shortest distance between an atom of the substrate and one of the film.", "interface_dipole_eV": "How far joining raises the film's levels against the substrate's, from where a common vacuum level puts them."}, "search": ["the learned potential PET-MAD, with D3's dispersion, relaxed 32 placings, and has a work of separation of 1.99 J/m² for this one", "CaGeN₂ ends, before relaxing and in one cell of its face, in N, CaGe at 0.3 Å, N at 0.6 Å, N at 1.9 Å", "ScS ends, before relaxing and in one cell of its face, in ScS, ScS at 2.6 Å"], "other_endings": [], "bonding": "shortest distance across 2.02 Å (Sc–N, the film's atom first); contacts within 1.17 times their covalent radii and 0.7 Å of both atoms' shortest: Sc–N 7.4 per nm² at 2.02–2.26 Å, S–Ca 3.7 per nm² at 2.73 Å, Sc–Ge 3.7 per nm² at 2.86 Å", "structure": {"cell_A": [[5.221, 0.0, 0.0], [-0.438, 5.202, 0.0], [0.0, 0.0, 44.8]], "symbols": "N Ca Ge N N Ca Ge N N Ca Ge N N Ca Ge N N Ca Ge N N Ca Ge N N Ca Ge N N Ca Ge N N Ca Ge N N Ca Ge N Sc S Sc S Sc S Sc S Sc S Sc S Sc S Sc S Sc S Sc S", "substrate_atoms": 40, "positions_from_the_learned_potential_A": [[4.01, 5.14, 7.0], [4.88, 2.44, 7.12], [2.84, 0.15, 7.63], [1.86, 1.7, 7.73], [1.84, 4.33, 9.03], [0.13, 0.06, 9.23], [2.38, 2.59, 9.29], [4.18, 2.17, 9.52], [1.56, 2.14, 10.89], [2.66, 0.02, 11.21], [5.0, 2.61, 11.16], [4.42, 4.35, 11.47], [4.63, 1.74, 12.78], [2.39, 2.6, 13.08], [-0.0, 0.0, 13.08], [1.35, 4.76, 13.39], [3.96, 4.76, 14.7], [5.0, 2.6, 15.01], [2.61, -0.0, 15.01], [2.02, 1.74, 15.31], [1.8, 4.35, 16.62], [-0.0, 0.0, 16.93], [2.39, 2.6, 16.93], [4.18, 2.16, 17.23], [1.57, 2.16, 18.55], [2.61, 0.0, 18.85], [-0.22, 2.6, 18.85], [4.41, 4.35, 19.15], [4.62, 1.74, 20.46], [2.39, 2.63, 20.72], [0.0, 0.0, 20.76], [1.33, 4.73, 21.13], [3.96, 4.77, 22.38], [4.92, 2.57, 22.67], [2.63, 0.05, 22.7], [2.07, 1.82, 22.89], [1.98, 4.47, 24.5], [0.04, 0.05, 24.49], [2.28, 2.49, 24.64], [4.15, 2.15, 24.99], [2.73, 0.21, 37.51], [2.52, 2.81, 37.8], [2.52, 2.8, 35.13], [2.74, 0.2, 35.04], [2.74, 0.21, 32.5], [2.52, 2.81, 32.5], [2.51, 2.83, 29.97], [2.73, 0.23, 29.86], [2.7, 0.38, 26.41], [2.52, 2.93, 27.48], [-0.09, 2.81, 37.51], [0.13, 0.21, 37.8], [0.13, 0.2, 35.13], [-0.09, 2.8, 35.04], [-0.09, 2.81, 32.5], [0.13, 0.21, 32.5], [0.13, 0.18, 29.94], [-0.1, 2.79, 29.84], [-0.11, 2.63, 26.73], [0.16, 0.09, 27.24]], "relaxed_positions_A": [[4.01, 5.14, 7.0], [4.88, 2.44, 7.12], [2.84, 0.15, 7.63], [1.86, 1.7, 7.73], [1.84, 4.33, 9.03], [0.13, 0.06, 9.23], [2.38, 2.59, 9.29], [4.18, 2.17, 9.52], [1.56, 2.14, 10.89], [2.66, 0.02, 11.21], [5.0, 2.61, 11.16], [4.42, 4.35, 11.47], [4.63, 1.74, 12.78], [2.39, 2.6, 13.08], [0.0, 0.0, 13.08], [1.35, 4.76, 13.39], [3.96, 4.76, 14.7], [5.0, 2.6, 15.01], [2.61, 0.0, 15.01], [2.02, 1.74, 15.31], [1.8, 4.35, 16.62], [0.0, 0.0, 16.93], [2.39, 2.6, 16.93], [4.18, 2.16, 17.23], [1.57, 2.16, 18.55], [2.61, 0.0, 18.85], [-0.22, 2.6, 18.85], [4.41, 4.35, 19.15], [4.62, 1.74, 20.45], [2.41, 2.65, 20.73], [0.0, 0.01, 20.77], [1.34, 4.73, 21.12], [3.96, 4.77, 22.38], [4.95, 2.58, 22.67], [2.62, 0.05, 22.71], [2.13, 1.83, 22.88], [1.96, 4.47, 24.51], [-0.02, 0.0, 24.54], [2.37, 2.5, 24.64], [4.26, 2.34, 24.97], [2.62, 0.16, 37.57], [2.41, 2.76, 37.87], [2.41, 2.75, 35.19], [2.63, 0.15, 35.11], [2.63, 0.16, 32.57], [2.41, 2.76, 32.57], [2.41, 2.77, 30.01], [2.63, 0.16, 29.92], [2.54, 0.33, 26.49], [2.38, 2.85, 27.49], [-0.2, 2.76, 37.57], [0.02, 0.16, 37.87], [0.02, 0.15, 35.19], [-0.2, 2.75, 35.11], [-0.2, 2.76, 32.57], [0.02, 0.16, 32.57], [0.02, 0.14, 29.98], [-0.2, 2.74, 29.91], [-0.25, 2.63, 26.84], [0.0, 0.07, 27.27]], "largest_force_eV_per_A": 0.054}, "notes_on_the_results": {"known_limit": "Against measurements of liquid metals on crystals with a gap, this method's works of separation did worse than predicting no change. They are those of ideal, clean faces, and can be many times the measured ones, above all on diamond, SiC and nitrides. "}, "run_times": ["structure search with the learned potential PET-MAD and D3 (60 atoms): 145 s on 16 vCPUs (AMD EPYC).", "r²SCAN+rVV10 potentials and edges of a bulk crystal in our DFT code (8 atoms): 5 s on 16 vCPUs (AMD EPYC).", "HSE06 band edges of a bulk crystal in our DFT code (8 atoms): 9 s on 16 vCPUs (Intel Xeon).", "r²SCAN+rVV10 relaxation of a slab in our DFT code, 3 runs (20 to 60 atoms): 17 to 154 s each on 16 vCPUs (AMD EPYC).", "r²SCAN+rVV10 single point of a slab in our DFT code, 3 runs (20 to 60 atoms): 9 to 66 s each on 16 vCPUs (AMD EPYC)."]}